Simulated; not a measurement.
{"series": "Adsorption of compounds of Co on bare α-Al₂O₃(0001)", "what_changes": "the ligands", "about": "These values are gathered from the members' own records, and the series may have further members that aren't given here. A pair of members is compared in the methods that have both. The methods disagree on it if two put it in opposite orders, each by more than any stated margin, and it's otherwise too close to tell if one is within that margin. Signs are counted likewise. A percentage is null where the mean size is within the margin. Agreement between methods doesn't show that they're right.", "quantities": [{"quantity": "adsorption energy, in eV", "methods_and_checks": ["Plane-wave PAW DFT, with one adsorbate in a periodic slab's cell. A learned potential proposed the poses, r²SCAN+rVV10 relaxed the best, and the other functionals took its lowest structure, which they relaxed again on metals and left as it was elsewhere, so another form may be lower in them. Each value is for the lowest structure found in which the adsorbate stays whole, counted from the clean slab and the free adsorbate, and is negative for binding. A member that reacted in every start, or in effect in its lowest structure, is missing. Reactions weren't searched for and no barrier was calculated, so a member with no remark on a lower product may be only metastable too. Members can also differ in their cell, as each one's coverage shows, and unlike surfaces in their slab's thickness and in how fully they're ended."], "members": [{"member": "Co(CO)3(NO)", "note": "0.7 per nm²; C bonded to the surface's O at 1.33 Å, with 1 Al–O bond of the slab opened; its class is unchecked against measurements", "r²SCAN+rVV10": -1.27, "rev-vdW-DF2": -0.99, "RPBE-D3": -0.7, "HSE06-D3": -1.23, "ωB97M-V": -1.08}, {"member": "CoCp(CO)2", "note": "0.7 per nm²; O bonded to the surface's Al at 2.00 Å; its class is unchecked against measurements", "r²SCAN+rVV10": -1.69, "rev-vdW-DF2": -1.38, "RPBE-D3": -1.31, "HSE06-D3": -1.68, "ωB97M-V": -1.46}, {"member": "CoCp2", "note": "0.7 per nm²; Co bonded to the surface's O at 2.00 Å, with 7 Co–C bonds much stretched; its class is unchecked against measurements; its own record has a doubt. ", "r²SCAN+rVV10": -1.82, "rev-vdW-DF2": -0.79, "RPBE-D3": -1.3, "HSE06-D3": -2.68, "ωB97M-V": -2.3}], "agreement": {"margin": 0.05, "all methods": {"on_each_member's_sign": {"agree": 3, "disagree": 0}, "on_each_pair's_order": {"agree": 1, "disagree": 2}}, "rev-vdW-DF2 against r²SCAN+rVV10": {"on_each_member's_sign": {"agree": 3, "disagree": 0}, "on_each_pair's_order": {"agree": 1, "disagree": 2}, "mean_difference": 0.54, "mean_absolute_difference_as_percent_of_the_mean_size": 33.9, "mean_absolute_difference_in_changes_between_members_as_percent_of_their_mean_size": 136.4}, "RPBE-D3 against r²SCAN+rVV10": {"on_each_member's_sign": {"agree": 3, "disagree": 0}, "on_each_pair's_order": {"agree": 2, "disagree": 0, "too_close_to_tell": 1}, "mean_difference": 0.49, "mean_absolute_difference_as_percent_of_the_mean_size": 30.8, "mean_absolute_difference_in_changes_between_members_as_percent_of_their_mean_size": 34.5}, "HSE06-D3 against r²SCAN+rVV10": {"on_each_member's_sign": {"agree": 3, "disagree": 0}, "on_each_pair's_order": {"agree": 3, "disagree": 0}, "mean_difference": -0.27, "mean_absolute_difference_as_percent_of_the_mean_size": 19.0, "mean_absolute_difference_in_changes_between_members_as_percent_of_their_mean_size": 163.6}, "ωB97M-V against r²SCAN+rVV10": {"on_each_member's_sign": {"agree": 3, "disagree": 0}, "on_each_pair's_order": {"agree": 3, "disagree": 0}, "mean_difference": -0.02, "mean_absolute_difference_as_percent_of_the_mean_size": 18.8, "mean_absolute_difference_in_changes_between_members_as_percent_of_their_mean_size": 129.1}}}]}